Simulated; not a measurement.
{"property": "ideal tensile strength", "host": "NbAl3", "host_structure": "D0₂₂", "load": "tension along [1 0 0]", "hydrostatic_pressure_GPa": 8, "series": ["The ideal strength of D0₂₂ NbAl3 in tension along [1 0 0], by pressure"], "definition": "The crystal is stretched along [1 0 0], which is z, with its atoms and the other five stresses relaxed. The x axis is along [0 1 0]. The pressure, which is negative in tension, is applied first and kept. Strains are from that state, and stresses are beyond it. The ideal strength is the first peak of the true stress against the engineering strain, along a path that keeps the cell's periodicity and the symmetry that the load leaves. It is an upper bound for a crystal with no defects, and real ones usually fail far below it.", "method": "r²SCAN, PBEsol and RPBE each relaxed the crystal and followed its own path, in VASP 6.6.1 (a patched build), in a cell of 4 atoms with 3,087 k-points and Methfessel–Paxton smearing of 0.2 eV. All values are from plane waves to 600 eV and the PAW datasets Nb_sv_GW and Al. Stresses were corrected for the basis's Pulay stress. An optimiser of ours relaxed whatever the load's symmetry leaves free, until what was left should change the stress by about 1% or 0.02 GPa, though a point, even the peak, can be some 6% high where the crystal is about to give way. The highest point was then nudged, within that symmetry, and relaxed again more tightly. A fall of under 2% or 0.12 GPa isn't counted as a peak. The peak is the highest calculated point, so its strain can be off by half a step, and its stress can be about 2% low. The runs had no spin, and at the highest stress a start from parallel moments found no lower state. r²SCAN's path was tested near its highest stress, and further back if it was unstable there. The test took the phonons by finite displacements (Phonopy), at the 8 wavevectors of a supercell of 32 atoms with 128 k-points, and long waves in every direction from the elastic constants under that stress. It misses instabilities at other wavevectors, and any that has healed by that strain. Wavevectors are in the conventional cell's reciprocal vectors. There is no spin–orbit coupling, zero-point motion or temperature.", "known_errors": "Values of this sort haven't been checked against measurements. In a sample of cases, a finer k-mesh with less smearing moved most peaks by under 1%, but several metals' by up to 7%. Where a curve pauses, the mesh can also decide whether that pause counts as the first peak, and so change the value severalfold. Single points in a second code, our DFT code, on the same structures gave most peak stresses within 2%, and all over 1 GPa within 6%. A metal's first slope is less certain than its peak. ", "peak_stress_GPa": {"r2SCAN": 28.4, "PBEsol": 25.2, "RPBE": 24.1}, "agreement": "The methods span 4.3 GPa, or 17% of their mean size.", "strain_at_the_peak_percent": {"r2SCAN": 15.0, "PBEsol": 14.4, "RPBE": 14.5}, "how_the_path_ends": {"r2SCAN, PBEsol and RPBE": "The stress passes through a smooth peak."}, "earlier_instability": "In r²SCAN the path becomes unstable at about 14.4% strain and 27.9 GPa, which is 98% of its highest stress, by a soft phonon at q = (0.5, 0.5, 0). Beyond that the crystal would leave this path. It may fail there, or turn into a less symmetric form that carries more, which wasn't followed.", "unstrained_crystal": {"space_group": "I4/mmm (139)", "conventional_cell_to_which_the_indices_refer": {"r2SCAN": {"a_ang": 3.767, "c_ang": 8.414}, "PBEsol": {"a_ang": 3.759, "c_ang": 8.408}, "RPBE": {"a_ang": 3.802, "c_ang": 8.501}}, "structure_r2SCAN": {"cell_ang": [[1.883, 4.207, -1.883], [-1.883, 4.207, 1.883], [1.883, -4.207, 1.883]], "atoms_ang": ["Nb 0.000 0.000 0.000", "Al 0.000 4.207 0.000", "Al 1.883 2.103 0.000", "Al 0.000 2.103 1.883"]}}, "path_r2SCAN": {"columns": ["strain_percent", "stress_GPa", "enthalpy_meV_per_atom", "volume_change_percent", "strain_along_x_percent", "strain_along_y_percent", "the_Nb–Al_bond_that_stretches_most_ang"], "rows": ["0.0 | -0.02 | 0.0 | 0.0 | 0.0 | 0.0 | 2.823", "1.0 | 2.5 | 1.2 | 0.5 | -0.4 | -0.1 | 2.835", "2.5 | 6.21 | 7.2 | 1.3 | -0.9 | -0.3 | 2.853", "5.0 | 12.1 | 28.2 | 2.6 | -1.8 | -0.5 | 2.885", "7.5 | 17.6 | 61.9 | 4.1 | -2.6 | -0.6 | 2.919", "10.0 | 22.4 | 106.8 | 5.5 | -3.4 | -0.6 | 2.954", "12.5 | 26.3 | 160.9 | 6.9 | -4.4 | -0.6 | 2.992", "15.0 | 28.4 | 221.3 | 7.9 | -6.0 | -0.1 | 3.033", "16.2 | 28.0 | 252.0 | 8.1 | -7.3 | 0.3 | 3.055", "17.5 | 2.29 | 269.2 | 2.2 | -17.7 | 5.7 | 3.124"]}, "tests_of_stability_r2SCAN": {"columns": ["strain_percent", "lowest_phonon", "stiffness_of_the_softest_long_wave_GPa"], "rows": ["10.0 | 3.45 THz at q = (0, 0, 1) | 68.0", "12.5 | 2.83 THz at q = (0.5, 0.5, 0) | 48.9", "15.0 | 1.59i THz at q = (0.5, 0.5, 0) | 13.4"]}, "path_PBEsol_strain_percent_and_stress_GPa": "0.0 0.0; 1.0 2.41; 2.5 5.96; 5.0 11.6; 7.5 16.8; 10.0 21.3; 12.5 24.6; 13.8 25.1; 14.4 25.2; 15.0 25.2; 15.6 24.3; 16.2 22.9; 17.5 3.13", "path_RPBE_strain_percent_and_stress_GPa": "0.0 0.01; 1.0 2.28; 2.5 5.63; 5.0 11.0; 7.5 15.9; 10.0 20.1; 12.5 23.2; 13.8 23.9; 14.5 24.1; 15.0 23.8; 15.6 23.3; 16.2 22.0; 17.5 2.72", "at_the_highest_stress_r2SCAN": {"space_group": "Immm (71)", "stresses_xx_yy_zz_yz_xz_xy_GPa_tension_positive": [-0.01, -0.01, 28.4, 0.0, 0.0, 0.0], "bonds_in_the_cell_with_their_lengths_unstrained_and_here_ang": ["4 Nb–Al: 2.82 to 3.03", "4 Al–Al: 2.82 to 3.00", "4 Nb–Al: 2.66 to 2.80", "4 Al–Al: 2.66 to 2.80", "4 Al–Al: 2.82 to 2.76", "4 Nb–Al: 2.82 to 2.73"], "structure": {"cell_ang": [[1.77, 4.202, -2.166], [-1.77, 4.202, 2.166], [1.77, -4.202, 2.166]], "atoms_ang": ["Nb 0.000 0.000 0.000", "Al 0.000 4.202 0.000", "Al 1.770 2.079 0.000", "Al 0.000 2.123 2.166"]}}, "run_times": ["r²SCAN relaxation of the crystal, in VASP, 2 runs (4 atoms): 488 to 722 s each on 16 vCPUs (AMD EPYC, Intel Xeon).", "r²SCAN relaxations along the path, in VASP, 3 runs (4 atoms): 394 to 1,469 s each on 16 vCPUs (AMD EPYC).", "r²SCAN single point at the peak, and a trial of moments, in VASP (4 atoms): 663 s on 16 vCPUs (AMD EPYC).", "r²SCAN phonons and stiffness of the unstrained crystal, in VASP (32 atoms): 5,126 s on 32 vCPUs (AMD EPYC).", "r²SCAN phonons and stiffness of the strained crystal, in VASP, 3 runs (32 atoms): 3,505 to 6,613 s each on 32 vCPUs (AMD EPYC).", "PBEsol relaxation of the crystal, in VASP (4 atoms): 117 s on 16 vCPUs (AMD EPYC).", "PBEsol relaxations along the path, in VASP (4 atoms): 837 s on 16 vCPUs (Intel Xeon).", "RPBE relaxation of the crystal, in VASP (4 atoms): 114 s on 16 vCPUs (AMD EPYC).", "RPBE relaxations along the path, in VASP (4 atoms): 959 s on 16 vCPUs (Intel Xeon)."]}